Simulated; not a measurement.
{"formula": "Mg3PdO2(BO3)2", "space_group": "C2/m", "property": "lattice thermal conductivity", "of": {"temperature_K": 300}, "method": {"name": "the phonons' Boltzmann equation with three-phonon, four-phonon and isotope scattering, and wave-like tunnelling between branches, on forces from r²SCAN", "program": "The DFT code, phono3py 4.13 and FourPhonon 1.3, with our own scripts for the force constants", "known_error": "In our test of r²SCAN near 300 K on 44 crystals that are bonded in three dimensions, it lay typically 13% above single crystals' measured values and 50% above polycrystals', and one in ten was off by a factor of 2."}, "notes": ["The conductivity is a mean over directions, for the perfect lattice as it is at 0 K, whether or not that survives to this temperature.", "The force constants were fitted to the forces in 100 randomly displaced supercells, with Born charges found by perturbation theory with r²SCAN.", "The strongest bonds set the cubic forces' share, which says little of a loosely held atom.", "The carriers' medians are weighted by the heat that each mode carries, and that of the free path needn't be the product of the other two. These medians follow whichever modes still carry the heat, so more scattering can raise them.", "The carriers' speed along a direction is only its part that way, and the figures that name no direction are of the mean.", "Branches are counted from the lowest at each wavevector.", "The phonons' mesh has 546 wavevectors, and a listed mode's share of the heat is that of all its equivalent wavevectors together. The modes nearest Γ also stand for the longer waves that the mesh misses, so their shares, and those of the lowest frequencies, depend on the mesh.", "Tunnelling between branches is in the conductivity, and is left out of the shares of the heat and of the medians.", "The grains' walls are taken to scatter every phonon. The values by axis within one grain include tunnelling.", "The crystal is taken as perfectly ordered, and any mixing of its elements on one kind of site, as in a solid solution, would usually lower the conductivity, and greatly if their masses differ widely.", "An element's sites are numbered in the order in which the structure lists them.", "Wavevectors q are in the reciprocal axes of the conventional cell.", "The remaining notes are on the crystal's structure and ground state.", "In our tests on compounds of Rh, Ir, Pd, Pt or Au with oxygen or a halogen, the gap in r²SCAN was typically 30 to 50% narrower than HSE06's, which may itself be too wide."], "values": {"conductivity_W_per_m_K": 25, "conductivity_by_axis_W_per_m_K": {"a": 13, "b": 38, "c": 24}, "isotopically_pure_conductivity_W_per_m_K": 26, "conductivity_in_100_nm_grains_W_per_m_K": 15, "conductivity_by_axis_within_one_100_nm_grain_W_per_m_K": {"a": 6.1, "b": 26, "c": 14}, "frequency_below_which_heat_is_carried_in_100_nm_grains_cm-1": {"50%": 159, "90%": 302}, "percent_of_heat_by_the_lowest_three_branches_in_100_nm_grains": 56, "lattice_thermal_diffusivity_mm2_per_s": 9.0, "isochoric_heat_capacity_MJ_per_m3_K": 2.76, "heat_carriers": {"median_free_path_nm": 48, "median_speed_km_per_s": 4.0, "median_lifetime_ps": 12, "percent_of_heat_capacity_that_carries_half_the_heat": 2.1}, "heat_carriers_along_the_best_direction": {"median_speed_km_per_s": 3.3, "median_lifetime_ps": 9.5, "percent_of_heat_capacity_that_carries_half_the_heat": 2.5}, "heat_carriers_along_the_worst_direction": {"median_speed_km_per_s": 3.2, "median_lifetime_ps": 21, "percent_of_heat_capacity_that_carries_half_the_heat": 0.23}, "frequency_below_which_heat_is_carried_cm-1": {"50%": 121, "90%": 256}, "percent_of_heat_by_frequency_cm-1": {"0 to 50": 12, "50 to 100": 29, "100 to 150": 21, "150 to 200": 17, "200 to 250": 10, "250 to 300": 4, "300 to 350": 3, "over 350": 3}, "percent_of_heat_by_branch": {"1": 25, "2": 25, "3": 19, "4": 8, "5": 3, "6": 4, "7 to 42": 16}, "modes_that_carry_the_most_heat": [{"branch": 2, "at": "q = (1/3, 0, 0)", "equivalent_wavevectors": 2, "frequency_cm-1": 33, "speed_km_per_s": 5.0, "lifetime_ps": 150, "percent_of_heat": 2.3}, {"branch": 2, "at": "q = (0, 0, 1/7)", "equivalent_wavevectors": 2, "frequency_cm-1": 47, "speed_km_per_s": 5.2, "lifetime_ps": 77, "percent_of_heat": 2.1}, {"branch": 1, "at": "q = (0, 1/13, 1/7)", "equivalent_wavevectors": 4, "frequency_cm-1": 53, "speed_km_per_s": 4.5, "lifetime_ps": 66, "percent_of_heat": 2.0}, {"branch": 1, "at": "q = (1/3, 0, 0)", "equivalent_wavevectors": 2, "frequency_cm-1": 22, "speed_km_per_s": 3.3, "lifetime_ps": 290, "percent_of_heat": 2.0}, {"branch": 3, "at": "q = (1/3, 1/13, 0)", "equivalent_wavevectors": 4, "frequency_cm-1": 76, "speed_km_per_s": 6.9, "lifetime_ps": 24, "percent_of_heat": 1.6}, {"branch": 2, "at": "q = (0, 1/13, 1/7)", "equivalent_wavevectors": 4, "frequency_cm-1": 62, "speed_km_per_s": 4.9, "lifetime_ps": 42, "percent_of_heat": 1.6}, {"branch": 1, "at": "q = (1/3, 1/13, 0)", "equivalent_wavevectors": 4, "frequency_cm-1": 44, "speed_km_per_s": 4.6, "lifetime_ps": 51, "percent_of_heat": 1.6}, {"branch": 3, "at": "q = (0, 1/13, 0)", "equivalent_wavevectors": 2, "frequency_cm-1": 66, "speed_km_per_s": 7.8, "lifetime_ps": 28, "percent_of_heat": 1.5}], "heat_capacity_weighted_anharmonic_linewidth_percent_of_frequency": 0.79, "cubic_forces_at_classical_thermal_displacements_percent_of_harmonic": 13, "four_phonon_percent_of_heat_carrying_phonons_scattering": 5, "tunnelling_percent_of_conductivity": 1}, "structure": {"cell": {"a": 16.832, "b": 3.09, "c": 5.203, "beta": 90.39}, "sites": [["Mg", "2a", 0, 0, 0], ["Mg", "4i", 0.1847, 0, 0.3356], ["Pd", "2d", 0, 0.5, 0.5], ["B", "4i", 0.3508, 0, 0.1585], ["O", "4i", 0.0591, 0, 0.3428], ["O", "4i", 0.3086, 0, 0.3801], ["O", "4i", 0.3227, 0, 0.9169], ["O", "4i", 0.4362, 0, 0.1715]], "relaxed_in": "r²SCAN", "starting_structure": "a guess, made by putting other elements into another crystal's structure, and relaxing or resizing it with learned potentials"}, "ground_state": {"method": "r²SCAN", "program": "dft", "energy_above_hull_meV_per_atom": 0, "magnetic_order": "none"}, "notes_on_the_results": {"notes": ["The conductivity would be 6% higher without four-phonon scattering, and 1% lower in the relaxation-time approximation.", "Our own correction for the longest sound waves, which phono3py's mesh samples poorly, gives 11% of the conductivity.", "By the fitted force constants, the lowest optical mode at Γ is 97 cm⁻¹, moving the atoms mostly along b, with 44% of its kinetic energy on O (17% on O3 and 14% on O2), 32% on Mg (26% on Mg2) and 22% on Pd; and the lowest mode of the waves that double the cell, at the zone-boundary point q = (1, 0, 0), is 52 cm⁻¹, moving the atoms mostly along b, with 51% of its kinetic energy on Pd, 32% on O (17% on O4 and 13% on O1) and 15% on Mg (13% on Mg1). A mode can be low because its atoms are heavy, so these shares needn't show which atom is held most loosely.", "A separate calculation of its harmonic spectrum, by frozen waves, found no imaginary mode at its own wavevectors."]}, "run_times": {"this_property": ["Drawing of randomly displaced supercells: 2 s on 4 vCPUs (AMD EPYC).", "r²SCAN single point, 86 runs: from 8 s (70 atoms, 2×2×2 k-mesh) to 20 s (70 atoms, 3×3×3 k-mesh) on 16 vCPUs (AMD EPYC), summing to 15 min.", "r²SCAN single point, 18 runs (42 atoms): from 9 s to 18 s (both of those: 12 k-points) on 4 vCPUs (AMD EPYC), summing to 4.0 min.", "r²SCAN DFPT permittivity and Born charges with their ground state (14 atoms, 135 k-points, further k-points of its own for the field's response): 13 s on 16 vCPUs (AMD EPYC).", "phono3py and FourPhonon, phonon Boltzmann transport with three-phonon scattering and randomly sampled four-phonon processes, after a fit of force constants to given forces (14 atoms, 546 three-phonon q-points): 9.8 min on 16 vCPUs (AMD EPYC).", "Together these used 7.0 vCPU-hours."]}}